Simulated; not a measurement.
{"material": "Fd-3m SrPd₂(100) on P4₂/nmc HfO₂(001)", "family": "metals on semiconductors and insulators", "design": {"substrate": "HfO2 P4_2/nmc", "film": "SrPd2", "fit": 1}, "method": "One abrupt interface between two stoichiometric slabs in vacuum, at 0 K, with the film strained to the substrate. Indices are on the axes of each space group's standard setting. Each crystal was relaxed beforehand in r²SCAN+rVV10 in VASP. The learned potential PET-MAD ranked its faces and endings, and with D3 chose the arrangement, and but for magnetic metals and some other magnets set the film's thinning and inner displacements and each slab's far face, which DFT holds as they are. r²SCAN+rVV10 in our DFT code (PAW, 480 eV, dipole correction) relaxed up to 6 Å on each side of the interface, and the same atoms of each slab alone, for up to three pairs of endings. The values are those of the pair with the highest work of separation less the cost of its two cuts, which is the potential's less what the bare slabs gain in DFT. Band edges are those of the unstrained bulk crystals in HSE06, plus any spin–orbit shift from r²SCAN in VASP, lined up by the atoms' potentials in each slab's middle, and followed to the interface along any field there.", "check_against_measurements": {"summary": "The barriers were compared with published measurements on 249 pairs, whatever face was measured and with a pair's two barriers related by its measured gap, and were 0.45 eV off for electrons and 0.53 for holes (root mean square), with the largest misses on wide gaps. Their differences between two substrates under one metal beat predicting none, though for electrons only narrowly without the gaps of over 5 eV, but those between two metals on one substrate didn't: they were 0.44 eV off against 0.38, though 70% of those measured at 0.2 eV or more had the right sign. The works were compared with those of 62 pairs, mostly from liquid drops on ceramics or glass and then raised by 28% (the median by which the solid metals' calculated surface energies exceed their liquids' measured surface tensions), and were 0.76 J/m² too high on average, most of all on nitrides, SiC and diamond, and their differences were worse than predicting none (1.04 against 0.54 J/m²). The dipole is unchecked. Where two metals' barriers were calculated to differ by 0.65 eV or more, the measured difference was typically a third of that, so a ranking of metals is the calculation's, and may not hold in real contacts. The 25 electron barriers that were calculated at 0.6 eV or less, with 1.5 eV or more for holes, were 0.5 eV too low on average. About a fifth of the library was added after this comparison: most of its magnets, ordered alloys and semimetals, every crystal of over 24 atoms, and those with Pr, Nd or a noble gas. Eleven electron barriers with those metals, seven of them Cr's, were then 0.77 eV off, or 0.43 without Cr on BN, which was 2.2 eV too low. Three more were stopped unfinished.", "properties": {"electron barrier": {"bar": "missed, with an error in a change of substrate of 0.63 eV, against a bar of 0.40 and 1.31 for predicting no change", "least_change_taken_as_resolved": "0.65 eV"}, "hole barrier": {"bar": "missed, with an error in a change of substrate of 0.80 eV, against a bar of 0.40 and 1.71 for predicting no change", "least_change_taken_as_resolved": "0.8 eV"}}, "failed": {"a barrier's change between two metals on one substrate": "an error of 0.44 eV, against a bar of 0.40 and 0.38 for predicting no change", "work of separation": "an error in a change of 1.04 J/m², against a bar of 0.45 and 0.54 for predicting no change"}}, "known_limit": "Against measurements of liquid metals on crystals with a gap, this method's works of separation did worse than predicting no change. They are those of ideal, clean faces, and can be many times the measured ones, above all on diamond, SiC and nitrides.", "warnings": ["Nothing tests how far the two crystals would react in time, or whether this interface could be grown. Other faces, endings or oxygen contents can give very different values."], "substrate": {"formula": "HfO2", "space_group": "P4_2/nmc", "lattice_lengths_A": [3.564, 3.564, 5.152], "face": "(001)", "cells_in_the_ending": 1, "outer_planes_before_relaxing": "O, Hf at 1.0 Å, O at 2.1 Å, O at 2.6 Å", "on_the_relaxed_bare_face": "each element's outermost atom lies at a depth of 0.0 Å for O and 0.9 Å for Hf", "hse06_gap_eV": 6.3, "r2scan_rvv10_gap_without_spin_orbit_coupling_eV": 5.16, "spin_orbit_coupling_included": true, "bare_ionisation_energy_eV": 9.07, "bare_electron_affinity_eV": 2.77}, "film": {"formula": "SrPd2", "space_group": "Fd-3m", "lattice_lengths_A": [7.834, 7.834, 7.834], "face": "(100)", "cells_in_the_ending": 1, "outer_planes_before_relaxing": "Pd₂, Sr at 1.0 Å, Pd₂ at 2.0 Å, Sr at 2.9 Å", "on_the_relaxed_bare_face": "each element's outermost atom lies at a depth of 0.0 Å for Pd and 0.4 Å for Sr", "note": "The lattice lengths are the unstrained crystal's, and the bare levels the strained film's.", "bare_work_function_eV": 3.85}, "fit": "2 cells of SrPd₂(100) on 5 of HfO₂(001), with [010] along [120], in 63.5 Å² and 141 atoms; the film is strained by +1.7% and +1.7% in the plane and −2.1% along its normal", "values": {"electron_barrier_eV": 1.73, "hole_barrier_eV": 4.57, "work_of_separation_J_per_m2": 1.24, "shortest_distance_across_A": 2.27, "interface_dipole_eV": -0.65}, "standard_errors": {}, "definitions": {"electron_barrier_eV": "The substrate's conduction edge less the Fermi level.", "hole_barrier_eV": "The Fermi level less the substrate's valence edge.", "work_of_separation_J_per_m2": "The energy to part the interface into two relaxed slabs, with the film still strained.", "shortest_distance_across_A": "The shortest distance between an atom of the substrate and one of the film.", "interface_dipole_eV": "How far joining raises the film's levels against the substrate's, from where a common vacuum level puts them."}, "search": ["the learned potential PET-MAD, with D3's dispersion, relaxed 48 placings of 3 pairs of endings, and has a work of separation of 1.34 J/m² for this one", "HfO₂ ends, before relaxing and in one cell of its face, in O, Hf at 1.0 Å, O at 2.1 Å, O at 2.6 Å", "SrPd₂ ends, before relaxing and in one cell of its face, in Pd₂, Sr at 1.0 Å, Pd₂ at 2.0 Å, Sr at 2.9 Å"], "other_endings": ["in the same DFT with SrPd₂ ending in Pd, Sr at 1.0 Å, Pd₂ at 2.0 Å, Sr at 2.9 Å (the cut goes through a plane of Pd₂, and leaves it partly filled, with Pd), which ranks 0.16 J/m² behind: electron barrier 1.63 eV, hole barrier 4.67 eV, dipole −1.21 eV and work of separation 1.17 J/m², with a bare work function of 3.19 eV for SrPd₂ and Pd–O nearest across (its joined cell's furthest atom, of Sr, moved 0.56 Å)", "in the same DFT with SrPd₂ ending in Sr, Pd₂ at 1.0 Å, Sr at 2.0 Å, Pd₂ at 2.9 Å, which ranks 0.38 J/m² behind: electron barrier 1.35 eV, hole barrier 4.95 eV, dipole −1.60 eV and work of separation 0.86 J/m², with a bare work function of 2.52 eV for SrPd₂ and Sr–O nearest across (its joined cell's furthest atom, of Hf, moved 0.72 Å)"], "bonding": "shortest distance across 2.27 Å (Pd–O, the film's atom first); contacts within 1.17 times their covalent radii and 0.7 Å of both atoms' shortest: Pd–O 6.3 per nm² at 2.27–2.39 Å, Sr–O 6.3 per nm² at 2.55–2.66 Å, Pd–Hf 3.1 per nm² at 2.64–2.65 Å", "structure": {"cell_A": [[3.564, 7.128, 0.0], [-7.128, 3.564, 0.0], [0.0, 0.0, 43.2]], "symbols": "O Hf O O Hf O O Hf O O Hf O O Hf O O Hf O O Hf O O Hf O O Hf O O Hf O O Hf O O Hf O O Hf O O Hf O O Hf O O Hf O O Hf O O Hf O O Hf O O Hf O O Hf O O Hf O O Hf O O Hf O O Hf O O Hf O O Hf O O Hf O O Hf O O Hf O O Hf O O Hf O O Hf O O Hf O O Hf O Sr Pd Pd Sr Pd Pd Sr Pd Pd Sr Pd Pd Sr Pd Pd Sr Pd Pd Sr Pd Pd Sr Pd Pd Sr Pd Pd Sr Pd Pd Sr Pd Pd Sr Pd Pd", "substrate_atoms": 105, "positions_from_the_learned_potential_A": [[-1.81, 3.57, 6.76], [-1.8, 5.35, 7.71], [-3.59, 5.36, 8.64], [-1.8, 3.57, 9.37], [-3.59, 3.56, 10.35], [-3.57, 5.35, 11.34], [-1.78, 3.56, 11.94], [-1.78, 5.35, 12.96], [-3.56, 5.35, 13.99], [-1.78, 3.56, 14.49], [-3.56, 3.56, 15.53], [-3.56, 5.35, 16.57], [-1.78, 3.56, 17.07], [-1.78, 5.35, 18.11], [-3.56, 5.35, 19.17], [-1.79, 3.58, 19.69], [-3.55, 3.6, 20.68], [-3.77, 5.36, 21.74], [-1.95, 3.63, 22.34], [-1.9, 5.41, 23.27], [-3.63, 5.5, 24.33], [-1.81, 7.14, 6.76], [-1.8, 8.92, 7.71], [-3.59, 8.92, 8.64], [-1.8, 7.14, 9.37], [-3.59, 7.13, 10.35], [-3.57, 8.91, 11.34], [-1.78, 7.13, 11.94], [-1.78, 8.91, 12.96], [-3.56, 8.91, 13.99], [-1.78, 7.13, 14.49], [-3.56, 7.13, 15.53], [-3.56, 8.91, 16.57], [-1.78, 7.13, 17.07], [-1.78, 8.91, 18.11], [-3.56, 8.94, 19.16], [-1.8, 7.14, 19.71], [-3.56, 7.13, 20.69], [-3.84, 8.88, 21.7], [-1.95, 7.2, 22.41], [-1.81, 8.91, 23.48], [-3.7, 8.75, 24.31], [-5.37, 3.57, 6.76], [-5.37, 5.35, 7.71], [-0.02, 1.79, 8.64], [-5.37, 3.57, 9.37], [3.54, 7.13, 10.35], [-0.0, 1.78, 11.34], [-5.34, 3.56, 11.94], [-5.35, 5.35, 12.96], [0.0, 1.78, 13.99], [-5.35, 3.56, 14.49], [0.0, 0.0, 15.53], [0.0, 1.78, 16.57], [-5.35, 3.56, 17.07], [-5.35, 5.35, 18.11], [0.01, 1.81, 19.15], [-5.36, 3.58, 19.77], [3.54, 7.09, 20.71], [-0.2, 1.76, 21.7], [-5.6, 3.54, 22.56], [-5.46, 5.33, 23.44], [-0.31, 1.73, 24.38], [1.76, 3.57, 6.76], [1.76, 5.35, 7.71], [-0.02, 5.36, 8.64], [1.76, 3.57, 9.37], [-0.02, 3.56, 10.35], [-0.0, 5.35, 11.34], [-5.34, 7.13, 11.94], [1.78, 5.35, 12.96], [-0.0, 5.35, 13.99], [1.78, 3.56, 14.49], [0.0, 3.56, 15.53], [-0.0, 5.35, 16.57], [1.78, 3.56, 17.07], [1.78, 5.35, 18.11], [0.0, 5.37, 19.15], [1.78, 3.59, 19.73], [-0.0, 3.57, 20.69], [-0.2, 5.36, 21.67], [1.48, 3.51, 22.46], [1.7, 5.31, 23.29], [-0.12, 5.39, 24.24], [1.76, 7.14, 6.76], [-1.8, 1.79, 7.71], [-0.02, 8.92, 8.64], [1.76, 7.14, 9.37], [-0.02, 7.13, 10.35], [-0.0, 8.91, 11.34], [1.78, 7.13, 11.94], [-1.78, 1.78, 12.96], [-3.56, 1.78, 13.99], [1.78, 7.13, 14.49], [0.0, 7.13, 15.53], [-3.56, 1.78, 16.57], [1.78, 7.13, 17.07], [-1.78, 1.78, 18.11], [-3.57, 1.81, 19.17], [1.77, 7.16, 19.7], [-0.0, 7.14, 20.68], [-0.14, 8.94, 21.75], [1.56, 7.09, 22.37], [-1.88, 1.8, 23.12], [-3.46, 1.9, 24.39], [-1.01, 8.07, 36.44], [-1.49, 4.93, 35.38], [-4.08, 4.07, 35.38], [-1.9, 1.82, 34.36], [-0.56, 6.74, 33.54], [0.34, 4.04, 33.54], [-2.78, 4.49, 32.51], [0.33, 8.51, 31.59], [-0.56, 2.27, 31.59], [-5.46, 3.61, 30.59], [-2.32, 3.16, 29.65], [-3.21, 5.86, 29.71], [0.82, 2.76, 28.73], [-1.45, 4.98, 27.79], [-4.13, 4.16, 27.87], [-1.89, 1.83, 26.54], [-0.65, 6.83, 25.91], [0.41, 3.95, 25.94], [0.78, 2.72, 36.44], [-3.28, 10.28, 35.38], [1.27, 5.85, 35.38], [-3.68, 7.16, 34.36], [-5.91, 4.96, 33.54], [-1.44, 9.39, 33.54], [2.56, 6.28, 32.51], [-5.01, 6.73, 31.59], [-2.34, 7.62, 31.59], [-0.11, 5.4, 30.6], [-4.15, 8.49, 29.7], [2.09, 7.63, 29.65], [-1.06, 8.02, 28.72], [-3.24, 10.19, 27.87], [1.22, 5.8, 27.79], [-3.67, 7.15, 26.26], [-5.95, 4.9, 26.1], [-1.42, 9.44, 26.12]], "relaxed_positions_A": [[-1.81, 3.57, 6.76], [-1.8, 5.35, 7.71], [-3.59, 5.36, 8.64], [-1.8, 3.57, 9.37], [-3.59, 3.56, 10.35], [-3.57, 5.35, 11.34], [-1.78, 3.56, 11.94], [-1.78, 5.35, 12.96], [-3.56, 5.35, 13.99], [-1.78, 3.56, 14.49], [-3.56, 3.56, 15.53], [-3.56, 5.35, 16.57], [-1.78, 3.56, 17.07], [-1.78, 5.35, 18.11], [-3.57, 5.33, 19.13], [-1.78, 3.57, 19.67], [-3.53, 3.62, 20.69], [-3.65, 5.38, 21.7], [-1.89, 3.65, 22.31], [-1.95, 5.45, 23.28], [-3.66, 5.52, 24.3], [-1.81, 7.14, 6.76], [-1.8, 8.92, 7.71], [-3.59, 8.92, 8.64], [-1.8, 7.14, 9.37], [-3.59, 7.13, 10.35], [-3.57, 8.91, 11.34], [-1.78, 7.13, 11.94], [-1.78, 8.91, 12.96], [-3.56, 8.91, 13.99], [-1.78, 7.13, 14.49], [-3.56, 7.13, 15.53], [-3.56, 8.91, 16.57], [-1.78, 7.13, 17.07], [-1.78, 8.91, 18.11], [-3.56, 8.93, 19.13], [-1.8, 7.13, 19.7], [-3.56, 7.14, 20.7], [-3.86, 8.88, 21.68], [-1.89, 7.24, 22.39], [-1.83, 8.92, 23.58], [-3.74, 8.72, 24.29], [-5.37, 3.57, 6.76], [-5.37, 5.35, 7.71], [-0.02, 1.79, 8.64], [-5.37, 3.57, 9.37], [3.54, 7.13, 10.35], [-0.0, 1.78, 11.34], [-5.34, 3.56, 11.94], [-5.35, 5.35, 12.96], [0.0, 1.78, 13.99], [-5.35, 3.56, 14.49], [0.0, 0.0, 15.53], [0.0, 1.78, 16.57], [-5.35, 3.56, 17.07], [-5.35, 5.35, 18.11], [0.01, 1.8, 19.12], [-5.37, 3.57, 19.78], [3.54, 7.09, 20.74], [-0.2, 1.75, 21.68], [-5.58, 3.54, 22.6], [-5.55, 5.32, 23.55], [-0.38, 1.75, 24.38], [1.76, 3.57, 6.76], [1.76, 5.35, 7.71], [-0.02, 5.36, 8.64], [1.76, 3.57, 9.37], [-0.02, 3.56, 10.35], [-0.0, 5.35, 11.34], [-5.34, 7.13, 11.94], [1.78, 5.35, 12.96], [0.0, 5.35, 13.99], [1.78, 3.56, 14.49], [0.0, 3.56, 15.53], [0.0, 5.35, 16.57], [1.78, 3.56, 17.07], [1.78, 5.35, 18.11], [0.0, 5.36, 19.11], [1.78, 3.57, 19.71], [-0.0, 3.56, 20.71], [-0.12, 5.36, 21.63], [1.51, 3.47, 22.45], [1.67, 5.27, 23.28], [-0.15, 5.36, 24.2], [1.76, 7.14, 6.76], [-1.8, 1.79, 7.71], [-0.02, 8.92, 8.64], [1.76, 7.14, 9.37], [-0.02, 7.13, 10.35], [-0.0, 8.91, 11.34], [1.78, 7.13, 11.94], [-1.78, 1.78, 12.96], [-3.56, 1.78, 13.99], [1.78, 7.13, 14.49], [0.0, 7.13, 15.53], [-3.56, 1.78, 16.57], [1.78, 7.13, 17.07], [-1.78, 1.78, 18.11], [-3.57, 1.8, 19.12], [1.77, 7.15, 19.69], [-0.0, 7.15, 20.7], [-0.08, 8.96, 21.69], [1.58, 7.09, 22.36], [-1.9, 1.81, 23.1], [-3.44, 1.91, 24.37], [-1.03, 8.06, 36.45], [-1.52, 4.93, 35.39], [-4.1, 4.07, 35.4], [-1.92, 1.81, 34.37], [-0.59, 6.74, 33.55], [0.31, 4.04, 33.55], [-2.81, 4.49, 32.53], [0.31, 8.5, 31.61], [-0.58, 2.27, 31.61], [-5.48, 3.6, 30.61], [-2.34, 3.14, 29.65], [-3.23, 5.86, 29.72], [0.79, 2.76, 28.75], [-1.48, 4.98, 27.78], [-4.14, 4.16, 27.87], [-1.92, 1.83, 26.54], [-0.7, 6.8, 25.86], [0.41, 3.97, 25.91], [0.75, 2.72, 36.45], [-3.3, 10.27, 35.39], [1.25, 5.85, 35.4], [-3.7, 7.16, 34.37], [-5.93, 4.95, 33.55], [-1.47, 9.38, 33.55], [2.54, 6.27, 32.53], [-5.04, 6.72, 31.61], [-2.36, 7.61, 31.61], [-0.14, 5.39, 30.63], [-4.17, 8.48, 29.71], [2.06, 7.63, 29.65], [-1.07, 8.0, 28.74], [-3.28, 10.17, 27.87], [1.2, 5.8, 27.78], [-3.71, 7.15, 26.29], [-5.98, 4.88, 26.13], [-1.43, 9.44, 26.13]], "largest_force_eV_per_A": 0.044}, "run_times": ["structure search with the learned potential PET-MAD and D3 (141 atoms): 494 s on 16 vCPUs (AMD EPYC).", "r²SCAN+rVV10 potentials and edges of a bulk crystal in our DFT code (6 atoms): 4 s on 16 vCPUs (AMD EPYC).", "HSE06 band edges of a bulk crystal in our DFT code (6 atoms): 7 s on 16 vCPUs (AMD EPYC).", "r²SCAN+rVV10 relaxation of a slab in our DFT code, 7 runs (36 to 141 atoms): 22 to 1,023 s each on 16 vCPUs (AMD EPYC, Intel Xeon).", "r²SCAN+rVV10 single point of a slab in our DFT code, 7 runs (36 to 141 atoms): 29 to 372 s each on 16 vCPUs (AMD EPYC)."]}